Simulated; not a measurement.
{"material": "I-42d AgAlTe₂(110) on Pnnm Bi₂O₂S(021)", "family": "junctions of semiconductors and insulators", "design": {"substrate": "Bi2O2S", "film": "AgAlTe2", "fit": 1}, "method": "One abrupt interface between two stoichiometric slabs in vacuum, at 0 K, with the film strained to the substrate. Indices are on the axes of each space group's standard setting. Each crystal was relaxed beforehand in r²SCAN+rVV10 in VASP. The learned potential PET-MAD ranked its faces and endings, and with D3 chose the arrangement, and but for magnetic metals and some other magnets set the film's thinning and inner displacements and each slab's far face, which DFT holds as they are. r²SCAN+rVV10 in our DFT code (PAW, 480 eV, dipole correction) relaxed up to 6 Å on each side of the interface, and the same atoms of each slab alone, for up to three pairs of endings. The values are those of the pair with the highest work of separation less the cost of its two cuts, which is the potential's less what the bare slabs gain in DFT. Band edges are those of the unstrained bulk crystals in HSE06, plus any spin–orbit shift, lined up by the atoms' potentials in each slab's middle, and followed to the interface along any field there. The spin–orbit shifts of Bi₂O₂S are HSE06's own, on that build. They're how far the whole zone's edges move, against the mean potential, when the coupling is turned on. The spin–orbit shifts of AgAlTe₂ are from r²SCAN in VASP.", "check_against_measurements": {"summary": "The valence offsets were compared with published measurements on 103 pairs, whatever face was measured, and the conduction offsets on 40, many of them derived from measured gaps. They were 0.91 and 0.93 eV off (root mean square). Half of the valence offsets were within 0.38 eV, but 19 missed by over 1 eV, and the worst by 3.9 eV. Sorted afterwards, those with a face that is said to be made neutral by a partly filled plane, or with a warning of a field, did no better than predicting no change, and those with a gap of over 6 eV were about 1.2 eV off. The work and the dipole are unchecked. About a fifth of the library was added after this comparison: most of its magnets, ordered alloys and semimetals, every crystal of over 24 atoms, and those with Pr, Nd or a noble gas.", "properties": {"valence offset": {"bar": "missed, with a mean error in a change of 0.92 eV, against a bar of 0.35 and 1.76 for predicting no change", "least_change_taken_as_resolved": "0.95 eV"}, "conduction offset": {"bar": "missed, with a mean error in a change of 0.70 eV, against a bar of 0.35 and 1.42 for predicting no change", "least_change_taken_as_resolved": "0.95 eV"}}}, "known_limit": "Our DFT code often warns that a k-mesh, which is shifted off Γ, lacks the crystal's symmetry. For 107 bulk crystals with that warning, the HSE06 gaps were within 0.1 eV of VASP's. Its effect on the slabs is untested.", "warnings": ["Nothing tests how far the two crystals would react in time, or whether this interface could be grown. Other faces, endings or oxygen contents can give very different values."], "caution": "Some of these results are doubtful; see the notes after them.", "substrate": {"formula": "Bi2O2S", "space_group": "Pnnm", "lattice_lengths_A": [3.871, 11.922, 3.836], "face": "(021)", "cells_in_the_ending": 1, "outer_planes_before_relaxing": "Bi, O₂S at 0.7 Å, Bi₂ at 1.5 Å, O₂S at 2.3 Å (the cut goes through a plane of Bi₂, and leaves it partly filled, with Bi)", "on_the_relaxed_bare_face": "each element's outermost atom lies at a depth of 0.0 Å for Bi, 0.4 Å for O and 0.6 Å for S", "hse06_gap_eV": 1.23, "r2scan_rvv10_gap_without_spin_orbit_coupling_eV": 1.17, "spin_orbit_coupling_included": true, "bare_ionisation_energy_eV": 5.45, "bare_electron_affinity_eV": 4.22}, "film": {"formula": "AgAlTe2", "space_group": "I-42d", "lattice_lengths_A": [6.338, 6.338, 12.03], "face": "(110)", "cells_in_the_ending": 1, "outer_planes_before_relaxing": "AgAlTe₂, AgAlTe₂ at 2.3 Å", "on_the_relaxed_bare_face": "each element's outermost atom lies at a depth of 0.0 Å for Te, 1.2 Å for Al and 1.2 Å for Ag", "note": "The lattice lengths are the unstrained crystal's, and the bare levels the strained film's.", "hse06_gap_eV": 1.96, "r2scan_rvv10_gap_without_spin_orbit_coupling_eV": 1.71, "spin_orbit_coupling_included": true, "bare_ionisation_energy_eV": 5.52, "bare_electron_affinity_eV": 3.55}, "fit": "2 cells of AgAlTe₂(110) on 2 of Bi₂O₂S(021), with [1-1-1] along [100], in 109.7 Å² and 212 atoms; the film is strained by +3.9% and −2.1% in the plane and −0.6% along its normal", "values": {"valence_offset_eV": 0.97, "conduction_offset_eV": 1.7, "work_of_separation_J_per_m2": 0.51, "shortest_distance_across_A": 1.71, "interface_dipole_eV": 1.03, "alignment": "staggered (type II), with the lower conduction edge in Bi₂O₂S and the higher valence edge in AgAlTe₂"}, "standard_errors": {}, "definitions": {"valence_offset_eV": "The film's valence edge less the substrate's.", "conduction_offset_eV": "The film's conduction edge less the substrate's.", "work_of_separation_J_per_m2": "The energy to part the interface into two relaxed slabs, with the film still strained.", "shortest_distance_across_A": "The shortest distance between an atom of the substrate and one of the film.", "interface_dipole_eV": "How far joining raises the film's levels against the substrate's, from where a common vacuum level puts them."}, "search": ["the learned potential PET-MAD, with D3's dispersion, relaxed 32 placings, and has a work of separation of 0.49 J/m² for this one", "Bi₂O₂S ends, before relaxing and in one cell of its face, in Bi, O₂S at 0.7 Å, Bi₂ at 1.5 Å, O₂S at 2.3 Å (the cut goes through a plane of Bi₂, and leaves it partly filled, with Bi)", "AgAlTe₂ ends, before relaxing and in one cell of its face, in AgAlTe₂, AgAlTe₂ at 2.3 Å"], "other_endings": [], "bonding": "shortest distance across 1.71 Å (Al–O, the film's atom first); contacts within 1.17 times their covalent radii and 0.7 Å of both atoms' shortest: Al–O 0.9 per nm² at 1.71 Å, Ag–S 0.9 per nm² at 2.59 Å, Te–Bi 0.9 per nm² at 3.17 Å", "structure": {"cell_A": [[-7.741, 0.0, 0.0], [-3.871, -14.176, 0.0], [0.0, 0.0, 56.0]], "symbols": "Bi O S O Bi Bi O S O Bi Bi O S O Bi Bi O S O Bi Bi O S O Bi Bi O S O Bi Bi O S O Bi Bi O S O Bi Bi O S O Bi Bi O S O Bi Bi O S O Bi Bi O S O Bi Bi O S O Bi Bi O S O Bi Bi O S O Bi Bi O S O Bi Bi O S O Bi Bi O S O Bi Bi O S O Bi Bi O S O Bi Bi O S O Bi Bi O S O Bi Bi O S O Bi Bi O S O Bi Bi O S O Bi Bi O S O Bi Bi O S O Bi Bi O S O Bi Te Ag Al Te Te Ag Al Te Te Ag Al Te Te Ag Al Te Te Ag Al Te Te Ag Al Te Te Ag Al Te Te Ag Al Te Te Ag Al Te Te Ag Al Te Te Ag Al Te Te Ag Al Te Te Ag Al Te Te Ag Al Te Te Ag Al Te Te Ag Al Te Te Ag Al Te Te Ag Al Te", "substrate_atoms": 140, "positions_from_the_learned_potential_A": [[-7.71, -8.49, 6.58], [-5.61, -9.76, 6.99], [-5.57, -6.52, 7.22], [-6.05, -2.79, 7.29], [-4.36, -3.85, 8.0], [-6.05, -0.73, 8.19], [-4.09, -1.71, 8.81], [-7.7, -12.39, 8.89], [-7.56, -8.88, 8.69], [-5.59, -10.18, 9.09], [-7.47, -6.89, 9.79], [-5.57, -7.88, 10.46], [-5.66, -4.3, 10.36], [-6.02, -0.78, 10.38], [-4.16, -1.76, 11.15], [-6.24, -12.68, 11.36], [-4.09, -13.91, 12.05], [-7.74, -10.38, 12.05], [-7.52, -6.84, 12.06], [-5.49, -7.9, 12.74], [-7.43, -4.73, 12.98], [-5.58, -5.79, 13.66], [-5.81, -2.25, 13.66], [-6.03, -12.89, 13.67], [-4.18, -13.95, 14.35], [-6.12, -10.78, 14.59], [-4.09, -11.84, 15.27], [-7.74, -8.3, 15.28], [-7.52, -4.77, 15.28], [-5.49, -5.83, 15.97], [-7.43, -2.65, 16.2], [-5.58, -3.71, 16.88], [-5.81, -0.18, 16.89], [-6.03, -10.82, 16.89], [-4.18, -11.88, 17.58], [-6.12, -8.7, 17.81], [-4.09, -9.76, 18.5], [-7.74, -6.23, 18.5], [-7.52, -2.69, 18.51], [-5.49, -3.75, 19.19], [-7.43, -0.57, 19.43], [-5.58, -1.64, 20.11], [-5.81, -12.28, 20.11], [-6.03, -8.74, 20.12], [-4.18, -9.8, 20.8], [-6.12, -6.62, 21.04], [-4.09, -7.69, 21.72], [-7.74, -4.15, 21.73], [-7.52, -0.62, 21.73], [-5.49, -1.68, 22.42], [-7.43, -12.68, 22.65], [-5.58, -13.74, 23.31], [-5.87, -10.11, 23.3], [-6.03, -6.68, 23.35], [-4.21, -7.89, 23.98], [-6.02, -4.62, 24.36], [-4.05, -5.71, 25.0], [-7.51, -2.08, 25.15], [-7.52, -12.7, 24.91], [-5.64, -13.84, 25.58], [-7.57, -10.58, 26.15], [-5.69, -11.71, 26.55], [-5.91, -7.97, 26.51], [-5.89, -4.68, 26.68], [-4.01, -6.17, 27.16], [-6.18, -2.61, 27.6], [-2.9, -3.48, 29.28], [-7.58, -14.05, 27.85], [-7.56, -10.8, 28.31], [-5.79, -12.03, 28.74], [-3.84, -8.49, 6.58], [-9.48, -9.76, 6.99], [-9.45, -6.52, 7.22], [-2.17, -2.79, 7.29], [-8.23, -3.85, 8.0], [-2.18, -0.73, 8.19], [-7.97, -1.71, 8.81], [-3.83, -12.39, 8.89], [-3.69, -8.88, 8.69], [-9.46, -10.18, 9.09], [-3.6, -6.89, 9.79], [-9.45, -7.88, 10.46], [-1.79, -4.3, 10.36], [-2.15, -0.78, 10.38], [-8.03, -1.76, 11.15], [-10.11, -12.68, 11.36], [-7.96, -13.91, 12.05], [-3.87, -10.38, 12.05], [-3.65, -6.84, 12.06], [-9.36, -7.9, 12.74], [-3.56, -4.73, 12.98], [-1.71, -5.79, 13.66], [-1.94, -2.25, 13.66], [-9.9, -12.89, 13.67], [-8.06, -13.95, 14.35], [-9.99, -10.78, 14.59], [-7.96, -11.84, 15.27], [-3.87, -8.3, 15.28], [-3.65, -4.77, 15.28], [-1.62, -5.83, 15.97], [-3.56, -2.65, 16.2], [-1.71, -3.71, 16.88], [-1.94, -0.18, 16.89], [-9.9, -10.82, 16.89], [-8.06, -11.88, 17.58], [-9.99, -8.7, 17.81], [-7.96, -9.76, 18.5], [-3.87, -6.23, 18.5], [-3.65, -2.69, 18.51], [-1.62, -3.75, 19.19], [-3.56, -0.57, 19.43], [-1.71, -1.64, 20.11], [-9.68, -12.28, 20.11], [-9.9, -8.74, 20.12], [-8.06, -9.8, 20.8], [-2.25, -6.62, 21.04], [-7.96, -7.69, 21.72], [-3.87, -4.15, 21.73], [-3.65, -0.62, 21.73], [-1.62, -1.68, 22.42], [-3.56, -12.68, 22.65], [-9.46, -13.72, 23.3], [-9.72, -10.12, 23.3], [-2.12, -6.66, 23.34], [-8.05, -7.84, 23.98], [-2.2, -4.64, 24.31], [-7.92, -5.59, 25.05], [-3.74, -1.96, 24.85], [-3.69, -12.7, 24.98], [-9.32, -13.89, 25.57], [-3.67, -10.71, 26.04], [-9.47, -11.72, 26.57], [-9.8, -7.94, 26.54], [-2.21, -4.65, 26.64], [-7.88, -5.82, 27.21], [-2.05, -2.68, 27.57], [-7.95, -3.6, 28.09], [-7.49, -0.12, 28.4], [-3.72, -11.1, 28.14], [-9.6, -12.18, 28.75], [-3.18, -0.4, 49.42], [-4.87, -13.46, 48.22], [-3.62, -2.53, 48.15], [-5.89, -3.69, 48.78], [-1.96, -3.93, 46.72], [-7.92, -13.99, 46.87], [-7.2, -2.99, 46.64], [-6.87, -0.39, 46.51], [-5.97, -3.93, 44.49], [-3.32, -3.0, 44.43], [-4.22, -13.63, 44.4], [-2.89, -0.23, 44.33], [-6.76, -0.23, 42.27], [-7.19, -3.0, 42.17], [-8.09, -13.62, 42.2], [-2.1, -3.93, 42.11], [-3.07, -0.39, 40.04], [-4.29, -13.63, 39.98], [-3.25, -2.99, 39.95], [-5.79, -3.77, 39.87], [-1.92, -3.77, 37.82], [-8.16, -13.63, 37.72], [-7.13, -2.99, 37.75], [-6.94, -0.38, 37.65], [-6.0, -3.91, 35.56], [-3.31, -3.06, 35.46], [-4.18, -13.66, 35.46], [-2.84, -0.27, 35.49], [-6.67, -0.39, 33.42], [-7.2, -3.21, 33.09], [-8.04, -13.72, 33.36], [-2.18, -3.85, 33.03], [-3.04, -0.37, 31.2], [-4.05, -14.14, 30.95], [-3.45, -2.98, 30.83], [-5.95, -3.6, 30.63], [-8.98, -7.49, 49.42], [-6.8, -6.38, 48.22], [-9.42, -9.61, 48.15], [-3.95, -10.78, 48.78], [-7.76, -11.02, 46.72], [-2.12, -6.9, 46.87], [-5.27, -10.08, 46.64], [-4.94, -7.47, 46.51], [-4.03, -11.02, 44.49], [-9.13, -10.08, 44.43], [-6.16, -6.54, 44.4], [-8.7, -7.31, 44.33], [-4.83, -7.32, 42.27], [-5.26, -10.09, 42.17], [-2.29, -6.54, 42.2], [-7.91, -11.02, 42.11], [-8.87, -7.47, 40.04], [-6.22, -6.54, 39.98], [-9.06, -10.08, 39.95], [-3.86, -10.86, 39.87], [-7.73, -10.86, 37.82], [-2.35, -6.54, 37.72], [-5.19, -10.08, 37.75], [-5.0, -7.47, 37.65], [-3.93, -11.05, 35.68], [-9.06, -10.06, 35.48], [-6.22, -6.51, 35.52], [-8.77, -7.28, 35.36], [-4.94, -7.21, 33.34], [-5.16, -9.93, 33.49], [-2.38, -6.42, 33.23], [-7.7, -11.06, 33.25], [-9.15, -7.44, 31.0], [-6.8, -6.03, 31.61], [-9.48, -9.87, 31.85], [-3.83, -11.13, 31.38]], "relaxed_positions_A": [[-7.71, -8.49, 6.58], [-5.61, -9.76, 6.99], [-5.57, -6.52, 7.22], [-6.05, -2.79, 7.29], [-4.36, -3.85, 8.0], [-6.05, -0.73, 8.19], [-4.09, -1.71, 8.81], [-7.7, -12.39, 8.89], [-7.56, -8.88, 8.69], [-5.59, -10.18, 9.09], [-7.47, -6.89, 9.79], [-5.57, -7.88, 10.46], [-5.66, -4.3, 10.36], [-6.02, -0.78, 10.38], [-4.16, -1.76, 11.15], [-6.24, -12.68, 11.36], [-4.09, -13.91, 12.05], [-7.74, -10.38, 12.05], [-7.52, -6.84, 12.06], [-5.49, -7.9, 12.74], [-7.43, -4.73, 12.98], [-5.58, -5.79, 13.66], [-5.81, -2.25, 13.66], [-6.03, -12.89, 13.67], [-4.18, -13.95, 14.35], [-6.12, -10.78, 14.59], [-4.09, -11.84, 15.27], [-7.74, -8.3, 15.28], [-7.52, -4.77, 15.28], [-5.49, -5.83, 15.97], [-7.43, -2.65, 16.2], [-5.58, -3.71, 16.88], [-5.81, -0.18, 16.89], [-6.03, -10.82, 16.89], [-4.18, -11.88, 17.58], [-6.12, -8.7, 17.81], [-4.09, -9.76, 18.5], [-7.74, -6.23, 18.5], [-7.52, -2.69, 18.51], [-5.49, -3.75, 19.19], [-7.43, -0.57, 19.43], [-5.58, -1.64, 20.11], [-5.81, -12.28, 20.11], [-6.03, -8.74, 20.12], [-4.18, -9.8, 20.8], [-6.12, -6.62, 21.04], [-4.09, -7.69, 21.72], [-7.74, -4.15, 21.73], [-7.52, -0.62, 21.73], [-5.49, -1.68, 22.42], [-7.43, -12.68, 22.65], [-5.58, -13.74, 23.31], [-5.88, -10.1, 23.3], [-6.02, -6.67, 23.35], [-4.21, -7.88, 23.97], [-6.02, -4.62, 24.38], [-4.04, -5.71, 25.02], [-7.54, -2.08, 25.13], [-7.53, -12.71, 24.91], [-5.63, -13.84, 25.56], [-7.58, -10.62, 26.17], [-5.7, -11.72, 26.57], [-5.92, -7.94, 26.53], [-5.89, -4.68, 26.69], [-4.0, -6.17, 27.17], [-6.16, -2.63, 27.64], [-2.84, -3.49, 29.31], [-7.61, -14.06, 27.86], [-7.56, -10.81, 28.32], [-5.8, -12.04, 28.76], [-3.84, -8.49, 6.58], [-9.48, -9.76, 6.99], [-9.45, -6.52, 7.22], [-2.17, -2.79, 7.29], [-8.23, -3.85, 8.0], [-2.18, -0.73, 8.19], [-7.97, -1.71, 8.81], [-3.83, -12.39, 8.89], [-3.69, -8.88, 8.69], [-9.46, -10.18, 9.09], [-3.6, -6.89, 9.79], [-9.45, -7.88, 10.46], [-1.79, -4.3, 10.36], [-2.15, -0.78, 10.38], [-8.03, -1.76, 11.15], [-10.11, -12.68, 11.36], [-7.96, -13.91, 12.05], [-3.87, -10.38, 12.05], [-3.65, -6.84, 12.06], [-9.36, -7.9, 12.74], [-3.56, -4.73, 12.98], [-1.71, -5.79, 13.66], [-1.94, -2.25, 13.66], [-9.9, -12.89, 13.67], [-8.06, -13.95, 14.35], [-9.99, -10.78, 14.59], [-7.96, -11.84, 15.27], [-3.87, -8.3, 15.28], [-3.65, -4.77, 15.28], [-1.62, -5.83, 15.97], [-3.56, -2.65, 16.2], [-1.71, -3.71, 16.88], [-1.94, -0.18, 16.89], [-9.9, -10.82, 16.89], [-8.06, -11.88, 17.58], [-9.99, -8.7, 17.81], [-7.96, -9.76, 18.5], [-3.87, -6.23, 18.5], [-3.65, -2.69, 18.51], [-1.62, -3.75, 19.19], [-3.56, -0.57, 19.43], [-1.71, -1.64, 20.11], [-9.68, -12.28, 20.11], [-9.9, -8.74, 20.12], [-8.06, -9.8, 20.8], [-2.25, -6.62, 21.04], [-7.96, -7.69, 21.72], [-3.87, -4.15, 21.73], [-3.65, -0.62, 21.73], [-1.62, -1.68, 22.42], [-3.56, -12.68, 22.65], [-9.46, -13.72, 23.29], [-9.72, -10.11, 23.3], [-2.11, -6.66, 23.34], [-8.05, -7.85, 23.97], [-2.2, -4.65, 24.33], [-7.92, -5.59, 25.07], [-3.77, -1.96, 24.85], [-3.71, -12.7, 24.98], [-9.31, -13.92, 25.57], [-3.68, -10.74, 26.05], [-9.47, -11.74, 26.59], [-9.79, -7.92, 26.53], [-2.22, -4.65, 26.65], [-7.88, -5.85, 27.22], [-2.04, -2.69, 27.58], [-7.95, -3.6, 28.09], [-7.52, -0.13, 28.43], [-3.73, -11.12, 28.15], [-9.61, -12.21, 28.77], [-3.17, -0.4, 49.43], [-4.86, -13.46, 48.23], [-3.61, -2.52, 48.16], [-5.88, -3.68, 48.79], [-1.95, -3.93, 46.73], [-7.92, -13.98, 46.88], [-7.2, -2.98, 46.65], [-6.87, -0.38, 46.52], [-5.96, -3.92, 44.51], [-3.31, -2.99, 44.45], [-4.21, -13.62, 44.41], [-2.88, -0.22, 44.34], [-6.76, -0.22, 42.28], [-7.18, -3.0, 42.18], [-8.09, -13.62, 42.21], [-2.09, -3.92, 42.12], [-3.06, -0.38, 40.05], [-4.28, -13.62, 39.99], [-3.25, -2.99, 39.96], [-5.79, -3.77, 39.89], [-1.92, -3.77, 37.83], [-8.15, -13.63, 37.73], [-7.12, -2.99, 37.76], [-6.93, -0.38, 37.66], [-6.0, -3.91, 35.56], [-3.32, -3.06, 35.49], [-4.18, -13.66, 35.47], [-2.84, -0.27, 35.5], [-6.68, -0.37, 33.41], [-7.19, -3.19, 33.09], [-8.03, -13.71, 33.37], [-2.17, -3.83, 33.05], [-3.05, -0.36, 31.21], [-4.09, -14.07, 30.97], [-3.43, -2.99, 30.84], [-5.93, -3.63, 30.64], [-8.98, -7.49, 49.43], [-6.8, -6.37, 48.23], [-9.41, -9.61, 48.16], [-3.94, -10.77, 48.79], [-7.76, -11.01, 46.73], [-2.11, -6.89, 46.88], [-5.26, -10.07, 46.65], [-4.93, -7.47, 46.52], [-4.03, -11.01, 44.51], [-9.12, -10.08, 44.45], [-6.15, -6.53, 44.41], [-8.69, -7.31, 44.34], [-4.82, -7.31, 42.28], [-5.25, -10.08, 42.18], [-2.28, -6.53, 42.21], [-7.9, -11.01, 42.12], [-8.87, -7.47, 40.05], [-6.22, -6.53, 39.99], [-9.05, -10.08, 39.96], [-3.85, -10.85, 39.89], [-7.72, -10.86, 37.83], [-2.35, -6.54, 37.73], [-5.18, -10.08, 37.76], [-5.0, -7.47, 37.66], [-3.93, -11.04, 35.69], [-9.05, -10.06, 35.49], [-6.19, -6.52, 35.52], [-8.76, -7.28, 35.37], [-4.9, -7.22, 33.34], [-5.17, -9.94, 33.51], [-2.34, -6.41, 33.24], [-7.71, -11.05, 33.24], [-9.09, -7.41, 30.99], [-6.71, -6.08, 31.56], [-9.46, -9.84, 31.81], [-3.86, -11.02, 31.33]], "largest_force_eV_per_A": 0.064}, "notes_on_the_results": {"warnings": ["Bi₂O₂S's bare levels, and so the dipole, are those of its partly filled plane, and may be far from a real surface's. So may the line-up, where the crystals hardly bond.", "The joined cell has rearranged, moving an atom of O in Bi₂O₂S by 1.7 Å, and another search could end elsewhere.", "The crystals have begun to react or mix, and the values include that. These atoms have lost at least half of their shortest bonds to their own crystal, and are bonded to the other: 1 O of Bi₂O₂S (from Bi to Al).", "The comparison with measurements had no search of the whole zone, and took every spin–orbit shift from r²SCAN, so it doesn't test how the edges of Bi₂O₂S are found here."]}, "run_times": ["structure search with the learned potential PET-MAD and D3 (212 atoms): 524 s on 16 vCPUs (AMD EPYC).", "r²SCAN+rVV10 potentials and edges of a bulk crystal in our DFT code, 2 runs (8 to 10 atoms): 5 s each on 16 vCPUs (AMD EPYC).", "HSE06 band edges of a bulk crystal in our DFT code, 2 runs (8 to 10 atoms): 12 to 17 s each on 16 vCPUs (AMD EPYC).", "r²SCAN+rVV10 relaxation of a slab in our DFT code, 3 runs (72 to 212 atoms): 130 to 673 s each on 16 vCPUs (AMD EPYC, Intel Xeon).", "r²SCAN+rVV10 single point of a slab in our DFT code (212 atoms): 339 s on 60 vCPUs (Intel Xeon).", "r²SCAN+rVV10 single point of a slab in our DFT code, 2 runs (72 to 140 atoms): 70 to 162 s each on 16 vCPUs (Intel Xeon).", "HSE06 band edges of Bi₂O₂S, at listed points and over the zone, in our DFT code (10 atoms): 16 s on 16 vCPUs (AMD EPYC).", "HSE06 band edges of Bi₂O₂S over the zone, without and with spin–orbit coupling, each started from r²SCAN, in our DFT code (10 atoms): 203 s on 16 vCPUs (Intel Xeon).", "HSE06 band edges of AgAlTe₂, at listed points and over the zone, in our DFT code (8 atoms): 18 s on 16 vCPUs (AMD EPYC)."]}